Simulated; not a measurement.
{"property": "energy of slip along a plane", "host": "NbC", "host_structure": "rock-salt", "slip": "slip by 1/2[1 -1 0] on (1 1 0)", "series": ["The slip by 1/2[1 -1 0] on (1 1 0) in rock-salt crystals", "Slip in rock-salt NbC"], "definition": "It's the generalised stacking-fault energy: the excess over the perfect crystal, for each unit of area, as the crystal above a plane slips on that below. Its highest value is the unstable fault energy, and isn't a dislocation's Peierls barrier. On the straight path the atoms and the cell relax only along the normal. Its second half mirrors its first. No atom relaxes along the vector, and the plane keeps its smallest cell, so a lower route may exist.", "method": "r²SCAN, with plane waves and PAW, in a leaning periodic cell of 28 atoms with no vacuum, and one slip plane in its 22 Å. The learned potential PET-MAD mapped 121 shifts, up to 1.1 Å to either side of the straight path. It found no route over 4% lower, and r²SCAN's top fell by under 2% when it was shaken and freed sideways. The plane waves faded out smoothly about a cutoff of 390 eV, with Gaussian smearing of 0.2 eV, and energies are taken to zero width. It was relaxed on 10×7×1 k-points, and its energy is on 18×13×2 (generalised). The DFT code's search for lower electronic states ran on each final structure, and included magnetic ones. PBEsol, RPBE and LDA repeated the highest points as single points on r²SCAN's structures, at 390, 390 and 390 eV. The structures were scaled by 0.993 for PBEsol, 1.005 for RPBE and 0.988 for LDA, which brings the pure host to that functional's own volume. There is no spin–orbit coupling, and no vibration or temperature. Neighbours are listed out to 2.73 Å, or to 1.22 times the nearest one's distance if that is more.", "known_errors": "The energy of slip hasn't been checked against measurements. Cells half as long again moved six curves' tops by 0.3% on average. A search on a wider grid, with about four times the points, found no lower unbroken path for any of 20 curves drawn at random.", "geometry_r2SCAN": {"vector_in_the_printed_cells_ang": [3.169, 0.0, 0.0], "its_length_ang": 3.169, "gap_between_the_atomic_planes_ang": 1.585}, "straight_path": {"highest_energy_mJ_per_m2": {"r2SCAN": 1477, "PBEsol": 1708, "RPBE": 1377, "LDA": 1772}, "agreement": "The methods agree on the sign. They span 395, or 25% of their mean size.", "its_share_of_the_vector": 0.5, "steepest_slope_r2SCAN_GPa": 22.46, "curve_r2SCAN": {"share_of_the_vector": [0.083, 0.167, 0.25, 0.333, 0.417, 0.5], "energy_mJ_per_m2": [346, 910, 1267, 1420, 1468, 1477], "restoring_stress_GPa": [21.69, 17.92, 9.03, 3.23, 0.75, 0.0], "expansion_along_the_normal_ang": [0.05, 0.17, 0.28, 0.35, 0.39, 0.4], "shortest_distance_across_the_plane_ang": ["Nb–C 2.13", "Nb–C 2.12", "C–Nb 2.12", "Nb–C 2.13", "C–Nb 2.13", "C–Nb 2.13"]}, "at_the_highest_point_r2SCAN": {"on_the_coarser_mesh_mJ_per_m2": 1513, "nearest_inequivalent_atoms": [{"element": "C", "height_ang": -2.56, "neighbours_ang": "2 Nb at 2.149, 2 Nb at 2.241, 2 Nb at 2.280", "bader_charge_e": -1.85}, {"element": "C", "height_ang": -1.07, "neighbours_ang": "1 Nb at 2.132, 2 Nb at 2.200, 2 Nb at 2.241", "bader_charge_e": -1.72}, {"element": "C", "height_ang": 1.03, "neighbours_ang": "1 Nb at 2.132, 2 Nb at 2.200, 2 Nb at 2.241", "bader_charge_e": -1.72}, {"element": "Nb", "height_ang": 1.07, "neighbours_ang": "1 C at 2.132, 2 C at 2.149, 2 C at 2.241", "bader_charge_e": 1.74}, {"element": "C", "height_ang": 2.52, "neighbours_ang": "2 Nb at 2.149, 2 Nb at 2.241, 2 Nb at 2.280", "bader_charge_e": -1.86}, {"element": "Nb", "height_ang": 2.56, "neighbours_ang": "2 C at 2.200, 2 C at 2.241, 2 C at 2.253", "bader_charge_e": 1.86}], "cell_ang": [[3.169, 0.0, 0.0], [0.0, 4.482, 0.0], [-1.585, 0.0, 22.589]], "atoms_ang": ["Nb 1.585 2.241 0.823", "C 1.585 0.000 0.828", "Nb 0.000 0.000 2.411", "C 0.000 2.241 2.415", "Nb 1.585 2.241 3.994", "C 1.585 0.000 3.992", "Nb 0.000 0.000 5.578", "C 0.000 2.241 5.589", "Nb 1.585 2.241 7.155", "C 1.585 0.000 7.155", "Nb 0.000 0.000 8.756", "C 0.000 2.241 8.794", "Nb 1.585 2.241 10.246", "C 1.585 0.000 10.283", "Nb 1.585 0.000 12.415", "C 1.585 2.241 12.378", "Nb 0.000 2.241 13.905", "C 0.000 0.000 13.867", "Nb 1.585 0.000 15.507", "C 1.585 2.241 15.506", "Nb 0.000 2.241 17.083", "C 0.000 0.000 17.072", "Nb 1.585 0.000 18.668", "C 1.585 2.241 18.669", "Nb 0.000 2.241 20.250", "C 0.000 0.000 20.246", "Nb 1.585 0.000 21.838", "C 1.585 2.241 21.834"]}}, "perfect_crystal_r2SCAN": {"space_group": "Fm-3m (225)", "unstrained_cell_to_which_the_indices_refer": {"a_ang": 4.482, "b_ang": 4.482, "c_ang": 4.482, "alpha": 90.0, "beta": 90.0, "gamma": 90.0}, "bulk_modulus_at_fixed_shape_and_sites_GPa": 311, "atoms": [{"element": "Nb", "neighbours_ang": "6 C at 2.241", "bader_charge_e": 1.85}, {"element": "C", "neighbours_ang": "6 Nb at 2.241", "bader_charge_e": -1.85}]}, "run_times": ["r²SCAN relaxation of the perfect crystal, in the DFT code (2 atoms): 14 s on 8 vCPUs (AMD EPYC).", "a search of paths of slip on the learned potential PET-MAD (16 atoms): 37 s on 16 vCPUs (Intel Xeon).", "r²SCAN single points of the perfect crystal, in the DFT code (28 atoms): 195 s on 8 vCPUs (Intel Xeon).", "r²SCAN relaxations and single points along a slip, in the DFT code, 7 runs (28 atoms): 83 to 466 s each on 16 vCPUs (AMD EPYC, Intel Xeon).", "PBEsol search for the perfect crystal's volume, in the DFT code (2 atoms): 15 s on 8 vCPUs (AMD EPYC 9755).", "PBEsol single points on r²SCAN's structures, in the DFT code (28 atoms): 217 s on 16 vCPUs (Intel Xeon).", "RPBE search for the perfect crystal's volume, in the DFT code (2 atoms): 9 s on 8 vCPUs (AMD EPYC 9755).", "RPBE single points on r²SCAN's structures, in the DFT code (28 atoms): 209 s on 16 vCPUs (Intel Xeon).", "LDA search for the perfect crystal's volume, in the DFT code (2 atoms): 8 s on 8 vCPUs (AMD EPYC 9755).", "LDA single points on r²SCAN's structures, in the DFT code (28 atoms): 148 s on 16 vCPUs (Intel Xeon)."]}